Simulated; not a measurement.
{"material": "Pnma BaCO₃(100) on Fm-3m ThO₂(111)", "family": "junctions of semiconductors and insulators", "design": {"substrate": "ThO2", "film": "BaCO3", "fit": 1}, "method": "One abrupt interface between two stoichiometric slabs in vacuum, at 0 K, with the film strained to the substrate. Indices are on the axes of each space group's standard setting. Each crystal was relaxed beforehand in r²SCAN+rVV10 in VASP. The learned potential PET-MAD ranked its faces and endings, and with D3 chose the arrangement, and but for magnetic metals and some other magnets set the film's thinning and inner displacements and each slab's far face, which DFT holds as they are. r²SCAN+rVV10 in our DFT code (PAW, 480 eV, dipole correction) relaxed up to 6 Å on each side of the interface, and the same atoms of each slab alone, for up to three pairs of endings. The values are those of the pair with the highest work of separation less the cost of its two cuts, which is the potential's less what the bare slabs gain in DFT. Band edges are those of the unstrained bulk crystals in HSE06, plus any spin–orbit shift from r²SCAN in VASP, lined up by the atoms' potentials in each slab's middle, and followed to the interface along any field there.", "check_against_measurements": {"summary": "The valence offsets were compared with published measurements on 103 pairs, whatever face was measured, and the conduction offsets on 40, many of them derived from measured gaps. They were 0.91 and 0.93 eV off (root mean square). Half of the valence offsets were within 0.38 eV, but 19 missed by over 1 eV, and the worst by 3.9 eV. Sorted afterwards, those with a face that is said to be made neutral by a partly filled plane, or with a warning of a field, did no better than predicting no change, and those with a gap of over 6 eV were about 1.2 eV off. The work and the dipole are unchecked. About a fifth of the library was added after this comparison: most of its magnets, ordered alloys and semimetals, every crystal of over 24 atoms, and those with Pr, Nd or a noble gas.", "properties": {"valence offset": {"bar": "missed, with a mean error in a change of 0.92 eV, against a bar of 0.35 and 1.76 for predicting no change", "least_change_taken_as_resolved": "0.95 eV"}, "conduction offset": {"bar": "missed, with a mean error in a change of 0.70 eV, against a bar of 0.35 and 1.42 for predicting no change", "least_change_taken_as_resolved": "0.95 eV"}}}, "known_limit": "Our DFT code often warns that a k-mesh, which is shifted off Γ, lacks the crystal's symmetry. For 107 bulk crystals with that warning, the HSE06 gaps were within 0.1 eV of VASP's. Its effect on the slabs is untested.", "warnings": ["Nothing tests how far the two crystals would react in time, or whether this interface could be grown. Other faces, endings or oxygen contents can give very different values."], "substrate": {"formula": "ThO2", "space_group": "Fm-3m", "lattice_lengths_A": [5.59, 5.59, 5.59], "face": "(111)", "cells_in_the_ending": 1, "outer_planes_before_relaxing": "O, Th at 0.8 Å, O at 1.6 Å", "on_the_relaxed_bare_face": "each element's outermost atom lies at a depth of 0.0 Å for O and 0.8 Å for Th", "hse06_gap_eV": 6.03, "r2scan_rvv10_gap_without_spin_orbit_coupling_eV": 4.88, "spin_orbit_coupling_included": true, "bare_ionisation_energy_eV": 6.94, "bare_electron_affinity_eV": 0.91}, "film": {"formula": "BaCO3", "space_group": "Pnma", "lattice_lengths_A": [6.271, 5.323, 8.919], "face": "(100)", "cells_in_the_ending": 1, "outer_planes_before_relaxing": "CO₃, Ba₂ at 1.0 Å, CO₃ at 2.1 Å", "on_the_relaxed_bare_face": "each element's outermost atom lies at a depth of 0.0 Å for O, 0.0 Å for C and 0.9 Å for Ba", "note": "The lattice lengths are the unstrained crystal's, and the bare levels the strained film's.", "hse06_gap_eV": 6.26, "r2scan_rvv10_gap_without_spin_orbit_coupling_eV": 4.91, "spin_orbit_coupling_included": true, "bare_ionisation_energy_eV": 6.82, "bare_electron_affinity_eV": 0.55}, "fit": "2 cells of BaCO₃(100) on 7 of ThO₂(111), with [011] along [2-31], in 94.7 Å² and 246 atoms; the film is strained by +1.5% and −1.8% in the plane and +0.2% along its normal", "values": {"valence_offset_eV": -0.34, "conduction_offset_eV": -0.11, "work_of_separation_J_per_m2": 0.65, "shortest_distance_across_A": 2.41, "interface_dipole_eV": -0.46, "alignment": "between types I and II, as the two conduction edges are nearly level"}, "standard_errors": {}, "definitions": {"valence_offset_eV": "The film's valence edge less the substrate's.", "conduction_offset_eV": "The film's conduction edge less the substrate's.", "work_of_separation_J_per_m2": "The energy to part the interface into two relaxed slabs, with the film still strained.", "shortest_distance_across_A": "The shortest distance between an atom of the substrate and one of the film.", "interface_dipole_eV": "How far joining raises the film's levels against the substrate's, from where a common vacuum level puts them."}, "search": ["the learned potential PET-MAD, with D3's dispersion, relaxed 32 placings, and has a work of separation of 0.68 J/m² for this one", "ThO₂ ends, before relaxing and in one cell of its face, in O, Th at 0.8 Å, O at 1.6 Å", "BaCO₃ ends, before relaxing and in one cell of its face, in CO₃, Ba₂ at 1.0 Å, CO₃ at 2.1 Å"], "other_endings": [], "bonding": "shortest distance across 2.41 Å (C–O, the film's atom first); contacts within 1.17 times their covalent radii and 0.7 Å of both atoms' shortest: O–Th 4.2 per nm² at 2.59–2.77 Å, Ba–O 3.2 per nm² at 2.75–2.88 Å", "structure": {"cell_A": [[-1.976, 10.269, 0.0], [-7.905, -6.846, 0.0], [0.0, 0.0, 50.4]], "symbols": "O Th O O Th O O Th O O Th O O Th O O Th O O Th O O Th O O Th O O Th O O Th O O Th O O Th O O Th O O Th O O Th O O Th O O Th O O Th O O Th O O Th O O Th O O Th O O Th O O Th O O Th O O Th O O Th O O Th O O Th O O Th O O Th O O Th O O Th O O Th O O Th O O Th O O Th O O Th O O Th O O Th O O Th O O O C O Ba Ba O C O O O O C O Ba Ba O C O O C O O O Ba Ba O C O O O O C O Ba Ba O C O O O O C O Ba Ba O C O O C O O O Ba Ba O C O O O O C O Ba Ba O C O O O O C O Ba Ba O C O O C O O O Ba Ba O C O O O O C O Ba Ba O C O O O O C O Ba Ba O C O O C O O O Ba Ba O C O O", "substrate_atoms": 126, "positions_from_the_learned_potential_A": [[-5.93, -3.42, 6.64], [-3.96, -2.28, 7.38], [-5.93, -1.14, 8.22], [-3.95, -2.28, 9.73], [-5.93, -1.14, 10.55], [-5.93, -3.42, 11.37], [-5.93, -1.14, 12.98], [-5.93, -3.42, 13.79], [-3.95, -2.28, 14.59], [-5.93, -3.42, 16.21], [-3.95, -2.28, 17.01], [-5.93, -1.14, 17.82], [-3.94, -2.27, 19.43], [-5.91, -1.14, 20.27], [-5.89, -3.44, 21.02], [-5.88, -1.26, 22.61], [-5.93, -3.42, 23.46], [-3.89, -2.41, 24.4], [-7.91, 0.0, 6.64], [-5.93, 1.14, 7.38], [-7.91, 2.28, 8.22], [-5.93, 1.14, 9.73], [-7.91, 2.28, 10.55], [-7.9, -0.0, 11.37], [-7.9, 2.28, 12.98], [-7.9, -0.0, 13.79], [-5.93, 1.14, 14.59], [-7.9, -0.0, 16.21], [-5.93, 1.14, 17.01], [-7.9, 2.28, 17.82], [-5.93, 1.14, 19.43], [-7.9, 2.29, 20.27], [-7.88, 0.02, 21.08], [-7.9, 2.37, 22.63], [-7.9, 0.04, 23.44], [-5.85, 1.1, 23.87], [-3.96, 0.0, 6.64], [-1.98, 1.14, 7.38], [-3.95, 2.28, 8.22], [-1.98, 1.14, 9.73], [-3.95, 2.28, 10.55], [-3.95, -0.0, 11.37], [-3.95, 2.28, 12.98], [-3.95, -0.0, 13.79], [-1.98, 1.14, 14.59], [-3.95, -0.0, 16.21], [-1.98, 1.14, 17.01], [-3.95, 2.28, 17.82], [-1.98, 1.13, 19.42], [-3.96, 2.29, 20.28], [-3.96, 0.03, 21.09], [-3.97, 2.46, 22.6], [-3.92, -0.04, 23.49], [-1.96, 1.17, 23.71], [-5.93, 3.42, 6.64], [-3.96, 4.56, 7.38], [-5.93, 5.71, 8.22], [-3.95, 4.56, 9.73], [-5.93, 5.7, 10.55], [-5.93, 3.42, 11.37], [-5.93, 5.7, 12.98], [-5.93, 3.42, 13.79], [-3.95, 4.56, 14.59], [-5.93, 3.42, 16.21], [-3.95, 4.56, 17.01], [-5.93, 5.7, 17.82], [-3.94, 4.55, 19.42], [-5.94, 5.68, 20.24], [-5.95, 3.44, 21.03], [-5.97, 5.67, 22.63], [-5.93, 3.44, 23.52], [-3.92, 4.61, 24.32], [-0.0, 0.0, 6.64], [-7.91, 4.56, 7.38], [-7.91, -4.56, 8.22], [-7.9, 4.56, 9.73], [-7.91, -4.56, 10.55], [-1.98, 10.27, 11.37], [-7.9, -4.56, 12.98], [-1.98, 10.27, 13.79], [-7.9, 4.56, 14.59], [-1.98, 10.27, 16.21], [-7.9, 4.56, 17.01], [-7.9, -4.56, 17.82], [-7.92, 4.55, 19.41], [-7.9, -4.56, 20.25], [-0.02, 0.01, 21.08], [-7.84, -4.42, 22.58], [-2.0, 10.22, 23.44], [-8.06, 4.65, 24.36], [-1.98, 3.42, 6.64], [-7.91, -2.28, 7.38], [-1.98, 5.71, 8.22], [-7.9, -2.28, 9.73], [-1.98, 5.7, 10.55], [-1.98, 3.42, 11.37], [-1.98, 5.7, 12.98], [-1.98, 3.42, 13.79], [-7.9, -2.28, 14.59], [-1.98, 3.42, 16.21], [-7.9, -2.28, 17.01], [-1.98, 5.7, 17.82], [-7.89, -2.27, 19.43], [-1.96, 5.69, 20.23], [-1.96, 3.41, 21.03], [-1.94, 5.61, 22.55], [-1.95, 3.45, 23.41], [-7.88, -2.15, 24.43], [-3.96, 6.85, 6.64], [-1.98, 7.99, 7.38], [-1.98, -1.14, 8.22], [-1.98, 7.99, 9.73], [-1.98, -1.14, 10.55], [-3.95, 6.85, 11.37], [-1.98, -1.14, 12.98], [-3.95, 6.85, 13.79], [-1.98, 7.99, 14.59], [-3.95, 6.85, 16.21], [-1.98, 7.99, 17.01], [-1.98, -1.14, 17.82], [-1.98, 7.99, 19.44], [-1.99, -1.13, 20.25], [-3.96, 6.79, 21.03], [-2.06, -1.25, 22.57], [-3.95, 6.78, 23.36], [-2.03, 7.88, 23.94], [-6.65, -2.22, 43.72], [-4.54, -2.95, 43.7], [-5.81, -3.2, 43.75], [-6.23, -4.42, 43.76], [-1.91, 8.08, 42.77], [-5.78, 4.89, 42.9], [-7.24, 0.67, 41.87], [-6.82, 1.89, 41.89], [-5.55, 2.12, 41.91], [-7.66, 2.86, 41.93], [-7.08, -3.43, 40.68], [-4.97, -4.17, 40.69], [-5.81, -3.2, 40.7], [-5.39, -1.98, 40.67], [-8.78, 4.2, 39.77], [-4.83, 7.61, 39.67], [-6.33, 3.15, 38.7], [-6.8, 1.94, 38.66], [-5.99, 0.93, 38.67], [-8.08, 1.74, 38.66], [-5.83, -3.27, 37.61], [-6.64, -2.27, 37.6], [-4.55, -3.08, 37.6], [-6.29, -4.48, 37.57], [-1.87, 8.17, 36.58], [-5.82, 4.75, 36.55], [-7.28, 0.65, 35.56], [-6.82, 1.86, 35.52], [-5.54, 2.06, 35.52], [-7.62, 2.87, 35.53], [-7.09, -3.39, 34.46], [-5.0, -4.2, 34.46], [-5.81, -3.2, 34.47], [-5.34, -1.99, 34.43], [-8.78, 4.19, 33.44], [-4.83, 7.61, 33.4], [-6.33, 3.15, 32.42], [-6.8, 1.94, 32.38], [-5.99, 0.93, 32.38], [-8.08, 1.74, 32.38], [-6.64, -2.27, 31.32], [-4.55, -3.08, 31.32], [-5.83, -3.27, 31.33], [-6.28, -4.48, 31.27], [-1.87, 8.16, 30.32], [-5.82, 4.76, 30.31], [-7.24, 0.61, 29.35], [-6.81, 1.82, 29.28], [-5.56, 2.09, 29.41], [-7.65, 2.79, 29.12], [-5.75, -3.26, 28.11], [-7.01, -3.54, 28.14], [-4.89, -4.21, 28.02], [-5.37, -2.03, 28.11], [-8.68, 4.16, 27.11], [-4.86, 7.77, 27.03], [-6.27, 2.88, 25.98], [-6.66, 1.64, 26.16], [-5.9, 0.81, 26.73], [-7.85, 1.3, 25.78], [-3.68, 6.33, 43.72], [-1.58, 5.61, 43.7], [-2.84, 5.35, 43.75], [-3.26, 4.13, 43.76], [-4.87, -0.48, 42.77], [-0.83, 3.17, 42.9], [-2.3, -1.04, 41.87], [-1.88, 0.18, 41.89], [-0.61, 0.41, 41.91], [-2.72, 1.14, 41.93], [-4.11, 5.12, 40.68], [-2.01, 4.39, 40.69], [-2.85, 5.36, 40.7], [-2.42, 6.58, 40.67], [-3.84, 2.49, 39.77], [-7.8, -0.94, 39.67], [-1.39, 1.44, 38.7], [-1.86, 0.23, 38.66], [-1.05, -0.78, 38.67], [-3.14, 0.03, 38.66], [-2.86, 5.28, 37.61], [-3.67, 6.29, 37.6], [-1.58, 5.48, 37.6], [-3.33, 4.07, 37.57], [-4.83, -0.39, 36.58], [-0.88, 3.03, 36.55], [-2.34, -1.06, 35.56], [-1.87, 0.15, 35.52], [-0.6, 0.35, 35.52], [-2.68, 1.16, 35.53], [-4.12, 5.16, 34.46], [-2.04, 4.35, 34.46], [-2.85, 5.36, 34.47], [-2.38, 6.57, 34.43], [-3.84, 2.48, 33.44], [-7.79, -0.95, 33.4], [-1.39, 1.44, 32.42], [-1.86, 0.23, 32.38], [-1.05, -0.78, 32.38], [-3.14, 0.03, 32.38], [-3.67, 6.29, 31.32], [-1.58, 5.48, 31.32], [-2.86, 5.28, 31.33], [-3.32, 4.08, 31.26], [-4.82, -0.4, 30.35], [-0.87, 3.02, 30.3], [-2.29, -1.05, 29.15], [-1.85, 0.17, 29.21], [-0.59, 0.39, 29.21], [-2.69, 1.14, 29.32], [-2.87, 5.46, 28.11], [-4.13, 5.25, 28.1], [-2.04, 4.47, 28.21], [-2.41, 6.66, 27.97], [-3.88, 2.54, 27.37], [-7.78, -1.08, 27.21], [-1.46, 1.69, 26.44], [-1.84, 0.53, 26.08], [-0.96, -0.41, 25.82], [-3.1, 0.22, 26.01]], "relaxed_positions_A": [[-5.93, -3.42, 6.64], [-3.96, -2.28, 7.38], [-5.93, -1.14, 8.22], [-3.95, -2.28, 9.73], [-5.93, -1.14, 10.55], [-5.93, -3.42, 11.37], [-5.93, -1.14, 12.98], [-5.93, -3.42, 13.79], [-3.95, -2.28, 14.59], [-5.93, -3.42, 16.21], [-3.95, -2.28, 17.01], [-5.93, -1.14, 17.82], [-3.95, -2.27, 19.44], [-5.92, -1.14, 20.25], [-5.9, -3.44, 21.05], [-5.9, -1.24, 22.64], [-5.93, -3.42, 23.46], [-3.9, -2.38, 24.42], [-7.91, 0.0, 6.64], [-5.93, 1.14, 7.38], [-7.91, 2.28, 8.22], [-5.93, 1.14, 9.73], [-7.91, 2.28, 10.55], [-7.9, 0.0, 11.37], [-7.9, 2.28, 12.98], [-7.9, 0.0, 13.79], [-5.93, 1.14, 14.59], [-7.9, 0.0, 16.21], [-5.93, 1.14, 17.01], [-7.9, 2.28, 17.82], [-5.93, 1.14, 19.44], [-7.9, 2.29, 20.25], [-7.89, 0.02, 21.09], [-7.91, 2.36, 22.66], [-7.9, 0.05, 23.45], [-5.86, 1.1, 23.96], [-3.96, 0.0, 6.64], [-1.98, 1.14, 7.38], [-3.95, 2.28, 8.22], [-1.98, 1.14, 9.73], [-3.95, 2.28, 10.55], [-3.95, 0.0, 11.37], [-3.95, 2.28, 12.98], [-3.95, 0.0, 13.79], [-1.98, 1.14, 14.59], [-3.95, 0.0, 16.21], [-1.98, 1.14, 17.01], [-3.95, 2.28, 17.82], [-1.98, 1.13, 19.43], [-3.96, 2.29, 20.26], [-3.96, 0.02, 21.09], [-3.97, 2.42, 22.62], [-3.93, -0.02, 23.47], [-1.98, 1.17, 23.8], [-5.93, 3.42, 6.64], [-3.96, 4.56, 7.38], [-5.93, 5.71, 8.22], [-3.95, 4.56, 9.73], [-5.93, 5.7, 10.55], [-5.93, 3.42, 11.37], [-5.93, 5.7, 12.98], [-5.93, 3.42, 13.79], [-3.95, 4.56, 14.59], [-5.93, 3.42, 16.21], [-3.95, 4.56, 17.01], [-5.93, 5.7, 17.82], [-3.95, 4.56, 19.43], [-5.94, 5.68, 20.24], [-5.95, 3.43, 21.05], [-5.95, 5.67, 22.66], [-5.93, 3.42, 23.51], [-3.91, 4.56, 24.37], [-0.0, 0.0, 6.64], [-7.91, 4.56, 7.38], [-7.91, -4.56, 8.22], [-7.9, 4.56, 9.73], [-7.91, -4.56, 10.55], [-1.98, 10.27, 11.37], [-7.9, -4.56, 12.98], [-1.98, 10.27, 13.79], [-7.9, 4.56, 14.59], [-1.98, 10.27, 16.21], [-7.9, 4.56, 17.01], [-7.9, -4.56, 17.82], [-7.92, 4.56, 19.43], [-7.9, -4.56, 20.25], [-0.02, 0.01, 21.08], [-7.85, -4.44, 22.62], [-2.02, 10.22, 23.44], [-8.04, 4.65, 24.38], [-1.98, 3.42, 6.64], [-7.91, -2.28, 7.38], [-1.98, 5.71, 8.22], [-7.9, -2.28, 9.73], [-1.98, 5.7, 10.55], [-1.98, 3.42, 11.37], [-1.98, 5.7, 12.98], [-1.98, 3.42, 13.79], [-7.9, -2.28, 14.59], [-1.98, 3.42, 16.21], [-7.9, -2.28, 17.01], [-1.98, 5.7, 17.82], [-7.89, -2.27, 19.44], [-1.96, 5.7, 20.22], [-1.96, 3.41, 21.04], [-1.95, 5.62, 22.59], [-1.97, 3.44, 23.41], [-7.86, -2.14, 24.47], [-3.96, 6.85, 6.64], [-1.98, 7.99, 7.38], [-1.98, -1.14, 8.22], [-1.98, 7.99, 9.73], [-1.98, -1.14, 10.55], [-3.95, 6.85, 11.37], [-1.98, -1.14, 12.98], [-3.95, 6.85, 13.79], [-1.98, 7.99, 14.59], [-3.95, 6.85, 16.21], [-1.98, 7.99, 17.01], [-1.98, -1.14, 17.82], [-1.98, 7.99, 19.44], [-1.99, -1.14, 20.24], [-3.95, 6.8, 21.05], [-2.05, -1.23, 22.6], [-3.93, 6.79, 23.37], [-2.04, 7.89, 24.03], [-6.64, -2.18, 43.68], [-4.54, -2.91, 43.66], [-5.8, -3.16, 43.71], [-6.22, -4.38, 43.72], [-1.9, 8.12, 42.74], [-5.77, 4.93, 42.86], [-7.24, 0.71, 41.84], [-6.81, 1.93, 41.85], [-5.55, 2.17, 41.88], [-7.66, 2.9, 41.9], [-7.07, -3.39, 40.65], [-4.97, -4.13, 40.65], [-5.81, -3.16, 40.66], [-5.38, -1.93, 40.63], [-8.77, 4.24, 39.73], [-4.83, 7.66, 39.63], [-6.33, 3.19, 38.66], [-6.8, 1.98, 38.62], [-5.99, 0.97, 38.63], [-8.07, 1.78, 38.63], [-5.82, -3.23, 37.57], [-6.63, -2.23, 37.56], [-4.54, -3.03, 37.57], [-6.29, -4.44, 37.54], [-1.86, 8.21, 36.55], [-5.81, 4.79, 36.51], [-7.28, 0.69, 35.52], [-6.81, 1.9, 35.48], [-5.53, 2.1, 35.49], [-7.62, 2.91, 35.49], [-7.08, -3.35, 34.43], [-5.0, -4.16, 34.42], [-5.81, -3.15, 34.43], [-5.34, -1.95, 34.4], [-8.78, 4.23, 33.41], [-4.83, 7.65, 33.37], [-6.33, 3.19, 32.38], [-6.8, 1.98, 32.34], [-5.99, 0.97, 32.35], [-8.07, 1.78, 32.34], [-6.63, -2.23, 31.28], [-4.54, -3.03, 31.29], [-5.82, -3.23, 31.29], [-6.28, -4.44, 31.25], [-1.86, 8.21, 30.25], [-5.81, 4.81, 30.23], [-7.23, 0.67, 29.36], [-6.81, 1.88, 29.28], [-5.55, 2.15, 29.4], [-7.64, 2.86, 29.13], [-5.74, -3.23, 28.09], [-6.99, -3.52, 28.13], [-4.86, -4.15, 27.98], [-5.36, -1.99, 28.1], [-8.64, 4.18, 27.03], [-4.85, 7.86, 26.97], [-6.26, 2.93, 26.04], [-6.67, 1.69, 26.21], [-5.91, 0.85, 26.79], [-7.86, 1.35, 25.83], [-3.68, 6.37, 43.68], [-1.58, 5.65, 43.66], [-2.84, 5.39, 43.71], [-3.26, 4.18, 43.72], [-4.87, -0.43, 42.74], [-0.83, 3.22, 42.86], [-2.3, -1.0, 41.84], [-1.87, 0.22, 41.85], [-0.61, 0.45, 41.88], [-2.72, 1.19, 41.9], [-4.11, 5.17, 40.65], [-2.0, 4.43, 40.65], [-2.85, 5.4, 40.66], [-2.42, 6.62, 40.63], [-3.83, 2.53, 39.73], [-7.8, -0.9, 39.63], [-1.39, 1.48, 38.66], [-1.85, 0.27, 38.62], [-1.04, -0.74, 38.63], [-3.13, 0.07, 38.63], [-2.86, 5.33, 37.57], [-3.67, 6.33, 37.56], [-1.58, 5.52, 37.57], [-3.33, 4.12, 37.54], [-4.83, -0.35, 36.55], [-0.87, 3.08, 36.51], [-2.34, -1.02, 35.52], [-1.87, 0.19, 35.48], [-0.59, 0.39, 35.49], [-2.68, 1.2, 35.49], [-4.12, 5.21, 34.43], [-2.03, 4.39, 34.42], [-2.84, 5.4, 34.43], [-2.37, 6.61, 34.4], [-3.84, 2.52, 33.41], [-7.79, -0.91, 33.37], [-1.39, 1.48, 32.38], [-1.85, 0.27, 32.34], [-1.04, -0.74, 32.35], [-3.13, 0.07, 32.34], [-3.67, 6.33, 31.28], [-1.58, 5.52, 31.29], [-2.86, 5.33, 31.29], [-3.32, 4.12, 31.25], [-4.82, -0.35, 30.26], [-0.87, 3.06, 30.22], [-2.29, -1.01, 29.15], [-1.85, 0.21, 29.2], [-0.58, 0.44, 29.2], [-2.69, 1.19, 29.29], [-2.86, 5.52, 28.11], [-4.13, 5.32, 28.11], [-2.05, 4.52, 28.22], [-2.4, 6.72, 27.96], [-3.88, 2.62, 27.27], [-7.78, -1.07, 27.14], [-1.43, 1.74, 26.45], [-1.82, 0.57, 26.13], [-0.97, -0.38, 25.88], [-3.09, 0.27, 26.1]], "largest_force_eV_per_A": 0.233}, "run_times": ["structure search with the learned potential PET-MAD and D3 (246 atoms): 1,270 s on 16 vCPUs (AMD EPYC).", "r²SCAN+rVV10 potentials and edges of a bulk crystal in our DFT code, 2 runs (3 to 20 atoms): 4 to 6 s each on 16 vCPUs (AMD EPYC).", "HSE06 band edges of a bulk crystal in our DFT code, 2 runs (3 to 20 atoms): 6 to 8 s each on 16 vCPUs (AMD EPYC).", "r²SCAN+rVV10 relaxation of a slab in our DFT code, 3 runs (120 to 246 atoms): 59 to 2,829 s each on 16 vCPUs (AMD EPYC, Intel Xeon).", "r²SCAN+rVV10 single point of a slab in our DFT code (246 atoms): 479 s on 60 vCPUs (Intel Xeon).", "r²SCAN+rVV10 single point of a slab in our DFT code, 2 runs (120 to 126 atoms): 56 to 118 s each on 16 vCPUs (AMD EPYC, Intel Xeon)."]}